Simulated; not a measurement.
{"property": "nucleation of a metal on a surface: a small cluster, flat against heaped", "metal": "Nb", "atoms": 6, "substrate": "bare GaAs(110)", "series": ["Nb clusters on bare GaAs(110), by the number of atoms", "Clusters of 6 atoms on bare GaAs(110), by the metal", "Clusters of 6 Nb atoms, by the substrate"], "slab": "The slab was cut from the bulk crystal, with 5 atomic layers and a bare, relaxed back. The lowest 2 are held. Its cell has 60 atoms.", "method": "Plane-wave PAW DFT, with a dipole correction, a 2×2 k-mesh shifted off Γ and 0.03 eV of Gaussian smearing, from which the energies are extrapolated to none. r²SCAN+rVV10 (cutoff 450 eV) chose the structures. PBEsol (420 eV) and rev-vdW-DF2 (420 eV) relaxed those again wherever they give a value, with no wider search. All are on r²SCAN+rVV10's lattice. HSE06+D3(BJ) (420 eV) gives single points on r²SCAN+rVV10's structures. In the DFT code each final energy had a search for lower electronic states with collinear spins, which doesn't try every magnetic order. There is no spin–orbit, zero-point or thermal term, and no vibrations were calculated. The free atom is in each method's lowest state, which needn't be the real atom's.", "search": "The learned potentials PET-MAD-S v1.6.0 and PET-OMat-S v1.0.0 (with D3) and a third one relaxed 638 random, grown and altered starts, some of them as deep as the lone adatom, and any that split or came within 4.3 Å of its periodic image was dropped. r²SCAN+rVV10 at 450 eV on a 1×1 k-mesh shifted off Γ began to relax 32 of their low structures, and went on with 5, of which 4 had the full settings. A potential also chose some of the relaxations' steps, but every structure here ends on DFT's own forces (at most 0.06 eV/Å, or 0.08 in the other relaxed methods). In PBEsol and rev-vdW-DF2 the lone adatom is a lower one, at another site or spin than the one that is printed, from a separate search for its diffusion in the same cell. The clusters had no such search, so that is left out of the agreement on the binding's sign.", "definitions": "A cluster is heaped if an atom sits on top of others, or stands over 1.2 Å above one and clearly further from the slab, so an upright one counts. Any other is called flat, and can be tilted, puckered or even three-dimensional. Either may be a saddle. One under which a bond of the slab has parted counts apart, as reacted. Reactions, alloying and defects weren't searched for. But for their difference, the energies are of the lower of flat and heaped, and a positive binding is a gain.", "known_errors": "This method missed our own marks against measurements. In r²SCAN+rVV10, dimers' binding on metals had a median error of 47% (0.09 eV; always guessing the measured median gives 34%), too strong in 6 of 14, with the right sign in 10 of 11 changes over 0.1 eV. Lone atoms' binding, nearly all on metals, had a median error of 26% (0.53 eV; always guessing the measured median gives 15%), too strong in 21 of 26, with the right sign in 48 of 62 changes over 0.1 eV. Whether the flat cluster of six is the lower gave the observed wetting in 50 of 59 pairs, and wrongly said 'wets' in 9 and 'does not wet' in 0, while guessing that metals alone are wetted gets 50. No nitride, silica or passivated face was among these. A search of twice the effort from another seed, on 25 random pairs of this sort, ended over 0.1 eV lower for 8 of 129 structures and as much higher for 1 (by at most 1.2 eV, or 11% of that one's binding against free atoms). It found 6 forms that the first hadn't, and missed 3. With a denser mesh (and a metal one layer thicker) or a wider sheet, the binding per atom of 12 clusters of four against free atoms moved by at most 0.09 eV (2%). Heaped less flat moved by at most 0.11 eV (10% of its mean size), but for one case whose new search missed the lowest heap, by 2.0 eV.", "doubts": ["Some of these results are doubtful; see the notes after them."], "note": "Its flat form's atoms differ in height by 2.2 Å, so that form isn't a level layer. Its heaped form reaches 1.1 Å deeper than the flat one, into the surface or a hollow of it, and so isn't a mound on top.", "energies_eV": {"heaped less flat, for the whole cluster (positive if flat is lower)": {"r²SCAN+rVV10": -1.44, "PBEsol": -1.8, "HSE06+D3(BJ)": -1.79}, "binding per atom, against lone adatoms": {"r²SCAN+rVV10": 1.06, "PBEsol": 1.26, "HSE06+D3(BJ)": 1.08}, "binding of the last atom, against a lone adatom": {"r²SCAN+rVV10": 0.93, "PBEsol": 1.21}, "energy per atom over the bulk metal": {"r²SCAN+rVV10": 1.43, "PBEsol": 1.27}, "binding per atom, against free atoms": {"r²SCAN+rVV10": 5.33, "PBEsol": 6.44, "HSE06+D3(BJ)": 5.51}, "binding against two clusters, of 4 and 2 atoms": {"r²SCAN+rVV10": 1.99, "PBEsol": 2.09, "HSE06+D3(BJ)": 2.3}, "binding against two clusters, of 3 and 3 atoms": {"r²SCAN+rVV10": -0.76, "PBEsol": -0.37}}, "agreement_on_the_sign": {"heaped less flat, for the whole cluster (positive if flat is lower)": "all 3 methods agree", "binding per atom, against lone adatoms": "all 2 methods agree"}, "changes_of_form": ["In rev-vdW-DF2 the heaped cluster reacted with the surface."], "reacted_over_the_lowest_intact_in_r²SCAN+rVV10_eV": -3.03, "structures_in_r²SCAN+rVV10": {"surface_cell_ang": [[11.98, 0.0], [0.0, 11.3]], "flat": {"shape": "three-dimensional", "raised_atoms": 0, "distances_between_neighbours_ang": [2.32, 2.52, 2.67, 2.69, 2.69, 2.77, 2.78, 3.0, 3.14, 3.23], "each_atom's_nearest_in_the_slab_ang": ["As 2.66, As 2.74, As 2.75, Ga 2.79, Ga 2.82, Ga 2.83", "As 2.61, As 2.66, Ga 2.75", "Ga 2.69, As 2.75, As 2.77, Ga 2.77, As 2.79, As 2.98", "As 2.66, Ga 2.75, As 2.80", "As 2.61, As 2.93", "Ga 2.67, As 2.72, Ga 2.77"], "heights_over_the_clean_slab's_highest_atom_but_H_ang": [-0.16, 1.07, -0.33, 1.34, 1.23, 1.83], "largest_move_of_a_slab_atom_but_H_ang": 1.11, "bader_charge_e": 3.27, "atoms'_Hirshfeld_moments_muB": [0.0, 0.0, 0.0, 0.0, 0.0, 0.0], "moment_of_the_cell_muB": 0.0, "highest_filled_and_lowest_empty_level_on_the_mesh_from_the_vacuum_eV": [-3.76, -3.43], "binding_within_the_cluster_lifted_off_and_frozen_eV": 17.29, "binding_of_that_frozen_cluster_to_the_slab_eV": 13.27, "distance_to_its_periodic_image_ang": 6.7, "atoms_from_its_middle_ang": ["Nb -2.42 1.01 -0.99", "Nb -0.79 -0.86 0.24", "Nb 0.80 0.94 -1.16", "Nb -0.84 2.27 0.51", "Nb 2.20 -0.71 0.40", "Nb 1.06 -2.65 1.00"], "nearest_slab_atoms_ang": ["As 0.85 -1.78 -1.57", "As -1.02 0.94 -3.25", "As 1.00 3.70 -0.78", "As -3.03 -1.67 -0.95", "Ga 2.93 -3.39 -0.75", "Ga 3.15 2.15 -0.72", "As -2.94 3.69 -0.68", "Ga -0.99 -3.44 -0.69", "Ga -1.00 3.18 -2.08", "Ga 1.19 -0.38 -3.57", "Ga -5.00 2.03 -0.67", "Ga -3.18 -0.59 -3.20", "As 4.74 -1.57 -0.77", "As 3.06 1.05 -3.09", "As -5.00 0.99 -3.03"]}, "heaped": {"shape": "three-dimensional", "raised_atoms": 2, "distances_between_neighbours_ang": [2.5, 2.64, 2.66, 2.7, 2.79, 2.88, 2.89, 2.91, 2.92, 2.95, 2.98, 3.34], "each_atom's_nearest_in_the_slab_ang": ["As 2.57, Ga 2.71, As 2.74, As 2.83, Ga 2.88, As 2.91", "Ga 2.59, As 2.69, As 2.74, Ga 2.78, Ga 2.79, As 2.81", "As 2.56, As 2.60, Ga 2.81", "As 2.68, As 2.79, Ga 2.82", "As 2.73, Ga 2.84", "As 2.57, Ga 2.72, As 2.83, As 2.85, Ga 2.88"], "heights_over_the_clean_slab's_highest_atom_but_H_ang": [-0.44, -0.71, 1.16, 1.36, 1.71, -1.48], "largest_move_of_a_slab_atom_but_H_ang": 1.46, "bader_charge_e": 3.79, "atoms'_Hirshfeld_moments_muB": [-0.2, 0.0, -0.2, 0.4, 0.1, 0.1], "moment_of_the_cell_muB": 0.0, "highest_filled_and_lowest_empty_level_on_the_mesh_from_the_vacuum_eV": [-4.18, -3.75], "binding_within_the_cluster_lifted_off_and_frozen_eV": 18.86, "binding_of_that_frozen_cluster_to_the_slab_eV": 13.14, "distance_to_its_periodic_image_ang": 8.3, "atoms_from_its_middle_ang": ["Nb -2.06 0.48 -0.71", "Nb 1.27 0.50 -0.98", "Nb -0.32 -1.18 0.89", "Nb -0.32 1.72 1.09", "Nb 1.85 0.22 1.44", "Nb -0.42 -1.74 -1.74"], "nearest_slab_atoms_ang": ["As -2.57 -2.09 0.09", "As -0.69 0.54 -2.88", "Ga 1.98 -1.13 -2.86", "As 1.92 -1.99 -0.17", "As 1.63 3.14 -0.07", "Ga -4.43 1.64 -0.11", "Ga -0.34 2.69 -1.55", "As -2.27 3.25 -0.18", "Ga 3.70 1.64 -0.18", "Ga -0.38 -3.95 0.39", "As 3.64 0.59 -2.57", "Ga -3.22 -1.55 -2.39", "As -4.38 0.59 -2.46", "As -0.40 -4.81 -2.15", "As -2.29 -2.38 -4.50"]}, "reacted": {"shape": "three-dimensional", "distances_between_neighbours_ang": [2.56, 2.64, 2.71, 2.77, 2.84, 2.85, 2.91, 3.06, 3.35], "each_atom's_nearest_in_the_slab_ang": ["As 2.57, As 2.66, As 2.66, As 2.74, Ga 2.79, Ga 2.81", "As 2.60, Ga 2.66, As 2.69, As 2.75, Ga 2.92", "As 2.68, Ga 2.71, Ga 2.73, As 2.74, As 2.79, As 2.82", "As 2.53, As 2.61, As 2.65, Ga 2.67", "As 2.57, As 2.68, As 2.78", "Ga 2.56, As 2.56, As 2.60, As 2.65, Ga 2.76, Ga 2.94"], "heights_over_the_clean_slab's_highest_atom_but_H_ang": [-0.62, -0.52, -0.04, -0.38, 1.34, -0.17], "slab_bonds_parted": {"As–Ga": 13}, "largest_move_of_a_slab_atom_but_H_ang": 3.63, "bader_charge_e": 5.23, "atoms'_Hirshfeld_moments_muB": [0.0, -0.1, 0.0, -1.1, -0.1, -0.1], "moment_of_the_cell_muB": -2.0, "highest_filled_and_lowest_empty_level_on_the_mesh_from_the_vacuum_eV": [-4.73, -4.45], "distance_to_its_periodic_image_ang": 5.5, "atoms_from_its_middle_ang": ["Nb 1.36 -0.45 -0.55", "Nb -1.22 1.68 -0.45", "Nb -2.94 -0.44 0.02", "Nb 3.77 1.16 -0.32", "Nb -0.29 0.21 1.41", "Nb -0.68 -2.17 -0.11"], "nearest_slab_atoms_ang": ["As 5.82 2.58 0.18", "Ga -0.56 -4.67 -0.60", "As -3.02 -3.17 0.18", "As 1.36 -1.91 1.56", "As -2.50 1.42 1.91", "As -0.97 -0.40 -1.99", "As 1.40 2.09 0.25", "As 3.46 -0.70 -2.17", "Ga -3.82 2.12 -0.08", "Ga 3.76 -1.34 0.61", "Ga -5.61 -0.04 0.39", "Ga 1.37 -2.96 -1.76", "As -4.66 -0.86 -2.13", "Ga -2.92 3.44 -2.07", "Ga -2.73 -2.40 -2.21", "Ga 5.41 3.42 -2.14", "Ga 1.29 3.27 -2.05"]}}, "states_in_HSE06+D3(BJ)": {"flat": {"moment_of_the_cell_muB": 0.0, "highest_filled_and_lowest_empty_level_on_the_mesh_from_the_vacuum_eV": [-3.76, -3.24]}, "heaped": {"moment_of_the_cell_muB": 0.0, "highest_filled_and_lowest_empty_level_on_the_mesh_from_the_vacuum_eV": [-4.19, -3.54]}, "clean slab": {"band_edges_from_the_vacuum_on_a_2x2_mesh_through_Gamma_eV": [-5.33, -4.0]}, "D3's_part_of_heaped_less_flat_which_can_jump_with_coordination_eV": -0.35}, "lone_adatom": {"binding_against_the_free_atom_eV": {"r²SCAN+rVV10": 4.27, "PBEsol": 5.17, "rev-vdW-DF2": 4.95, "HSE06+D3(BJ)": 4.43}, "in_r²SCAN+rVV10": {"each_atom's_nearest_in_the_slab_ang": ["Ga 2.56, As 2.69, Ga 2.72, As 2.77, As 2.79, Ga 2.83"], "heights_over_the_clean_slab's_highest_atom_but_H_ang": [-0.26], "largest_move_of_a_slab_atom_but_H_ang": 1.01, "bader_charge_e": 0.97, "atoms'_Hirshfeld_moments_muB": [2.0], "moment_of_the_cell_muB": 3.0, "highest_filled_and_lowest_empty_level_on_the_mesh_from_the_vacuum_eV": [-4.69, -3.88]}}, "free_atom's_unpaired_electrons": {"r²SCAN+rVV10": 5.0, "PBEsol": 5.0, "rev-vdW-DF2": 5.0, "HSE06+D3(BJ)": 5.0}, "bulk_metal_cohesive_energy_eV": {"r²SCAN+rVV10": 6.76, "PBEsol": 7.7, "rev-vdW-DF2": 7.34}, "clean_slab_in_r²SCAN+rVV10": {"band_edges_from_the_vacuum_on_a_2x2_mesh_through_Gamma_eV": [-5.17, -4.16]}, "other_runs": "Those of the lone adatom, the clean slab and the other references are in this pair's record of two atoms, and each smaller cluster's in its own.", "notes_on_the_results": {"doubts": ["An atom of the heaped cluster of 5 lies 1.6 Å below the slab's highest atom but H, and so in the surface or a hollow of it.", "An atom of the heaped cluster lies 1.5 Å below the slab's highest atom but H, and so in the surface or a hollow of it.", "The lone adatom is only metastable. A separate search found one that stretches or opens a bond of the surface, and is more strongly bound by 0.40 eV in PBEsol (7% of its binding) and 0.26 eV in rev-vdW-DF2 (5% of its binding).", "With 4 and 6 Nb a learned potential gave a lower structure that came too near its periodic image, such as an endless chain, so a larger cell may hold a lower and longer shape.", "With 2, 4, 5 and 6 Nb a reacted structure lies lower in r²SCAN+rVV10, so the intact ones that the energies use are only metastable.", "The program questioned the state or energy of the free atom in PBEsol (fractionally_occupied_shell) and the free atom in rev-vdW-DF2 (fractionally_occupied_shell)."]}, "run_times": ["relaxations with a learned potential, and not DFT, 5 runs (66 atoms): 1 to 22 s each on one shared H100.", "search for a cluster's structures on the learned potential PET-MAD-S v1.6.0 (66 atoms): 819 s on 8 vCPUs (AMD EPYC).", "search for a cluster's structures on the learned potential PET-OMat-S v1.0.0 (66 atoms): 379 s on 8 vCPUs (AMD EPYC).", "r²SCAN+rVV10 points of a first look at a cluster, in the DFT code, 10 runs (66 atoms): 15 to 22 s each on one H100.", "r²SCAN+rVV10 points of a first look at a cluster (first steps chosen on PET-MAD-S v1.6.0, corrected to them), in the DFT code, 12 runs (66 atoms): 24 to 68 s each on one H100.", "r²SCAN+rVV10 points of a first look at a cluster (first steps chosen on PET-OMat-S v1.0.0, corrected to them), in the DFT code, 10 runs (66 atoms): 20 to 34 s each on one H100.", "r²SCAN+rVV10 points that relax a cluster, in the DFT code, 3 runs (66 atoms): 15 to 24 s each on one H100.", "r²SCAN+rVV10 points that relax a cluster (first steps chosen on PET-MAD-S v1.6.0, corrected to them), in the DFT code (66 atoms): 27 s on one H100.", "r²SCAN+rVV10 points that relax a cluster, with the search for lower states, in the DFT code, 3 runs (66 atoms): 26 to 40 s each on one H100.", "search for a cluster's structures at the lone adatom's depth, on the learned potential PET-MAD-S v1.6.0, 3 runs (66 atoms): 141 to 236 s each on 16 vCPUs (AMD EPYC, Intel Xeon).", "search for a cluster's structures at the lone adatom's depth, on the learned potential PET-OMat-S v1.0.0, 3 runs (66 atoms): 106 to 186 s each on 16 vCPUs (AMD EPYC, Intel Xeon).", "r²SCAN+rVV10 points that relax a cluster (first steps chosen on PET-OMat-S v1.0.0, corrected to them), in the DFT code (66 atoms): 27 s on one H100.", "r²SCAN+rVV10 points that relax a cluster, with the search for lower states (first steps chosen on PET-OMat-S v1.0.0, corrected to them), in the DFT code (66 atoms): 55 s on one H100.", "PBEsol points that relax a cluster, with the search for lower states, in the DFT code (66 atoms): 24 s on one H100.", "rev-vdW-DF2 points that relax a cluster, with the search for lower states, in the DFT code (66 atoms): 41 s on one H100.", "HSE06+D3(BJ) single point of a cluster on its slab, with the search for lower states, in the DFT code, 2 runs (66 atoms): 78 to 92 s each on one H100.", "r²SCAN+rVV10 single points of a cluster lifted off its slab, with the search for lower states, in the DFT code, 2 runs (6 atoms): 28 to 31 s each on one H100.", "PBEsol points that relax a cluster, with the search for lower states (first steps chosen on PET-OMat-S v1.0.0, corrected to them), in the DFT code (66 atoms): 51 s on one H100.", "rev-vdW-DF2 points that relax a cluster, with the search for lower states (first steps chosen on PET-OMat-S v1.0.0, corrected to them), in the DFT code (66 atoms): 64 s on one H100."]}